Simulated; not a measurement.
{"material": "R-3m SrCN₂(11-20) on Pnma Ca₂Si(100)", "family": "junctions of semiconductors and insulators", "design": {"substrate": "Ca2Si", "film": "SrCN2", "fit": 1}, "method": "One abrupt interface between two stoichiometric slabs in vacuum, at 0 K, with the film strained to the substrate. Indices are on the axes of each space group's standard setting. Each crystal was relaxed beforehand in r²SCAN+rVV10 in VASP. The learned potential PET-MAD ranked its faces and endings, and with D3 chose the arrangement, and but for magnetic metals and some other magnets set the film's thinning and inner displacements and each slab's far face, which DFT holds as they are. r²SCAN+rVV10 in our DFT code (PAW, 480 eV, dipole correction) relaxed up to 6 Å on each side of the interface, and the same atoms of each slab alone, for up to three pairs of endings. The values are those of the pair with the highest work of separation less the cost of its two cuts, which is the potential's less what the bare slabs gain in DFT. Band edges are those of the unstrained bulk crystals in HSE06, plus any spin–orbit shift from r²SCAN in VASP, lined up by the atoms' potentials in each slab's middle, and followed to the interface along any field there.", "check_against_measurements": {"summary": "The valence offsets were compared with published measurements on 103 pairs, whatever face was measured, and the conduction offsets on 40, many of them derived from measured gaps. They were 0.91 and 0.93 eV off (root mean square). Half of the valence offsets were within 0.38 eV, but 19 missed by over 1 eV, and the worst by 3.9 eV. Sorted afterwards, those with a face that is said to be made neutral by a partly filled plane, or with a warning of a field, did no better than predicting no change, and those with a gap of over 6 eV were about 1.2 eV off. The work and the dipole are unchecked. About a fifth of the library was added after this comparison: most of its magnets, ordered alloys and semimetals, every crystal of over 24 atoms, and those with Pr, Nd or a noble gas.", "properties": {"valence offset": {"bar": "missed, with a mean error in a change of 0.92 eV, against a bar of 0.35 and 1.76 for predicting no change", "least_change_taken_as_resolved": "0.95 eV"}, "conduction offset": {"bar": "missed, with a mean error in a change of 0.70 eV, against a bar of 0.35 and 1.42 for predicting no change", "least_change_taken_as_resolved": "0.95 eV"}}}, "known_limit": "Our DFT code often warns that a k-mesh, which is shifted off Γ, lacks the crystal's symmetry. For 107 bulk crystals with that warning, the HSE06 gaps were within 0.1 eV of VASP's. Its effect on the slabs is untested.", "warnings": ["Nothing tests how far the two crystals would react in time, or whether this interface could be grown. Other faces, endings or oxygen contents can give very different values."], "caution": "Some of these results are doubtful; see the notes after them.", "substrate": {"formula": "Ca2Si", "space_group": "Pnma", "lattice_lengths_A": [7.59, 4.809, 8.998], "face": "(100)", "cells_in_the_ending": 1, "outer_planes_before_relaxing": "Ca, Ca at 1.0 Å, Si₂ at 1.8 Å, Ca at 2.5 Å (the cut goes through a plane of Ca₂, and leaves it partly filled, with Ca)", "on_the_relaxed_bare_face": "each element's outermost atom lies at a depth of 0.0 Å for Ca and 1.1 Å for Si", "hse06_gap_eV": 0.68, "r2scan_rvv10_gap_without_spin_orbit_coupling_eV": 0.5, "spin_orbit_coupling_included": false, "bare_ionisation_energy_eV": 2.45, "bare_electron_affinity_eV": 1.78}, "film": {"formula": "SrCN2", "space_group": "R-3m", "lattice_lengths_A": [3.952, 3.952, 15.122], "face": "(11-20)", "cells_in_the_ending": 1, "outer_planes_before_relaxing": "SrCN₂, SrCN₂ at 2.0 Å", "on_the_relaxed_bare_face": "each element's outermost atom lies at a depth of 0.0 Å for N, 0.5 Å for C and 0.6 Å for Sr", "note": "The lattice lengths are the unstrained crystal's, and the bare levels the strained film's.", "hse06_gap_eV": 4.41, "r2scan_rvv10_gap_without_spin_orbit_coupling_eV": 3.46, "spin_orbit_coupling_included": true, "bare_ionisation_energy_eV": 4.91, "bare_electron_affinity_eV": 0.5}, "fit": "4 cells of SrCN₂(11-20) on 3 of Ca₂Si(100), with [4-40-1] along [011], in 129.8 Å² and 268 atoms; the film is strained by −1.4% and −4.6% in the plane and +3.6% along its normal", "values": {"valence_offset_eV": -3.13, "conduction_offset_eV": 0.6, "work_of_separation_J_per_m2": 0.91, "shortest_distance_across_A": 2.3, "interface_dipole_eV": -0.68, "alignment": "straddling (type I), with the lower conduction edge in Ca₂Si and the higher valence edge in Ca₂Si"}, "standard_errors": {}, "definitions": {"valence_offset_eV": "The film's valence edge less the substrate's.", "conduction_offset_eV": "The film's conduction edge less the substrate's.", "work_of_separation_J_per_m2": "The energy to part the interface into two relaxed slabs, with the film still strained.", "shortest_distance_across_A": "The shortest distance between an atom of the substrate and one of the film.", "interface_dipole_eV": "How far joining raises the film's levels against the substrate's, from where a common vacuum level puts them."}, "search": ["the learned potential PET-MAD, with D3's dispersion, relaxed 32 placings, and has a work of separation of 1.11 J/m² for this one", "Ca₂Si ends, before relaxing and in one cell of its face, in Ca, Ca at 1.0 Å, Si₂ at 1.8 Å, Ca at 2.5 Å (the cut goes through a plane of Ca₂, and leaves it partly filled, with Ca)", "SrCN₂ ends, before relaxing and in one cell of its face, in SrCN₂, SrCN₂ at 2.0 Å"], "other_endings": [], "bonding": "shortest distance across 2.30 Å (N–Ca, the film's atom first); contacts within 1.17 times their covalent radii and 0.7 Å of both atoms' shortest: N–Ca 5.4 per nm² at 2.30–2.55 Å, C–Ca 2.3 per nm² at 2.70–2.90 Å, Sr–Si 1.5 per nm² at 3.34–3.36 Å, Sr–Ca 0.8 per nm² at 4.06 Å", "structure": {"cell_A": [[4.809, 8.998, 0.0], [-9.618, 8.998, 0.0], [0.0, 0.0, 56.0]], "symbols": "Ca Ca Si Si Ca Ca Ca Ca Si Si Ca Ca Ca Ca Si Si Ca Ca Ca Ca Si Si Ca Ca Ca Ca Si Si Ca Ca Ca Ca Si Si Ca Ca Ca Ca Si Si Ca Ca Ca Ca Si Si Ca Ca Ca Ca Si Si Ca Ca Ca Ca Si Si Ca Ca Ca Ca Si Si Ca Ca Ca Ca Si Si Ca Ca Ca Ca Si Si Ca Ca Ca Ca Si Si Ca Ca Ca Ca Si Si Ca Ca Ca Ca Si Si Ca Ca Ca Ca Si Si Ca Ca Ca Ca Si Si Ca Ca Sr C N N Sr C N N Sr C N N Sr C N N Sr C N N Sr C N N Sr C N N Sr C N N Sr C N N Sr C N N Sr C N N Sr C N N Sr C N N Sr C N N Sr C N N Sr C N N Sr C N N Sr C N N Sr C N N Sr C N N Sr C N N Sr C N N Sr C N N Sr C N N Sr C N N Sr C N N Sr C N N Sr C N N Sr C N N Sr C N N Sr C N N Sr C N N Sr C N N Sr C N N Sr C N N Sr C N N Sr C N N Sr C N N Sr C N N Sr C N N", "substrate_atoms": 108, "positions_from_the_learned_potential_A": [[-3.61, 16.29, 6.81], [-3.61, 12.65, 7.28], [-1.2, 14.55, 7.92], [-3.61, 9.95, 8.34], [-6.01, 8.47, 8.98], [-1.2, 11.89, 9.86], [-3.6, 15.11, 10.22], [-3.61, 9.68, 11.3], [-6.01, 8.06, 11.96], [-3.61, 12.56, 12.01], [-1.2, 14.17, 12.71], [-1.2, 10.6, 13.74], [-3.61, 16.39, 14.03], [-3.61, 12.82, 15.06], [-1.2, 14.43, 15.76], [-3.61, 9.93, 15.8], [-6.01, 8.32, 16.51], [-1.2, 11.89, 17.53], [-3.61, 15.1, 17.82], [-3.61, 9.67, 18.85], [-6.01, 8.06, 19.55], [-3.61, 12.56, 19.6], [-1.2, 14.17, 20.3], [-1.2, 10.6, 21.33], [-3.61, 16.39, 21.62], [-3.61, 12.82, 22.64], [-1.2, 14.43, 23.35], [-3.64, 9.91, 23.33], [-6.02, 8.3, 24.2], [-1.26, 11.98, 25.2], [-3.78, 15.03, 25.48], [-3.44, 9.54, 26.49], [-6.0, 8.2, 27.29], [-3.67, 12.48, 26.93], [-1.22, 14.26, 28.06], [0.9, 7.84, 28.94], [1.2, 7.29, 6.81], [1.2, 3.65, 7.28], [-6.01, 14.55, 7.92], [-8.42, 9.95, 8.34], [3.61, 8.47, 8.98], [-6.01, 11.89, 9.86], [1.21, 6.11, 10.22], [-8.42, 9.68, 11.3], [3.61, 8.06, 11.96], [1.2, 3.56, 12.01], [-6.01, 14.17, 12.71], [-6.01, 10.6, 13.74], [1.2, 7.39, 14.03], [1.2, 3.82, 15.06], [-6.01, 14.43, 15.76], [-8.42, 9.93, 15.8], [3.61, 8.32, 16.51], [-6.01, 11.89, 17.53], [1.2, 6.11, 17.82], [-8.42, 9.67, 18.85], [3.61, 8.06, 19.55], [1.2, 3.56, 19.6], [-6.01, 14.17, 20.3], [-6.01, 10.6, 21.33], [1.2, 7.39, 21.62], [1.2, 3.82, 22.64], [-6.01, 14.43, 23.35], [-8.42, 9.93, 23.41], [3.57, 8.33, 24.09], [-5.93, 11.86, 25.01], [1.32, 6.04, 25.69], [-8.52, 9.52, 26.44], [3.5, 8.01, 27.25], [1.01, 3.57, 27.54], [-5.23, 13.97, 28.8], [-6.21, 11.0, 28.21], [-3.61, 7.29, 6.81], [-3.61, 3.65, 7.28], [-1.2, 5.55, 7.92], [1.2, 9.95, 8.34], [-1.2, 8.47, 8.98], [-1.2, 2.9, 9.86], [-3.6, 6.11, 10.22], [1.2, 9.68, 11.3], [-1.2, 8.06, 11.96], [-3.61, 3.56, 12.01], [-1.2, 5.18, 12.71], [-1.2, 1.61, 13.74], [-3.61, 7.39, 14.03], [-3.61, 3.82, 15.06], [-1.2, 5.44, 15.76], [1.2, 9.93, 15.8], [-1.2, 8.32, 16.51], [-1.2, 2.89, 17.53], [-3.61, 6.11, 17.82], [1.2, 9.67, 18.85], [-1.2, 8.06, 19.55], [-3.61, 3.56, 19.6], [-1.2, 5.18, 20.3], [-1.2, 1.61, 21.33], [-3.61, 7.39, 21.62], [-3.61, 3.82, 22.64], [-1.2, 5.44, 23.35], [1.23, 9.94, 23.24], [-1.17, 8.31, 23.93], [-1.16, 3.06, 25.22], [-3.55, 6.1, 25.42], [1.13, 9.73, 26.21], [-1.06, 7.91, 26.74], [-3.6, 3.54, 27.28], [-1.49, 5.44, 28.13], [-1.25, 1.83, 28.59], [-3.84, 13.01, 48.83], [3.25, 6.14, 48.95], [-5.17, 14.99, 49.19], [-2.73, 10.83, 48.66], [-4.33, 16.36, 47.09], [-1.84, 14.18, 46.99], [-5.46, 11.94, 47.29], [-3.03, 14.16, 46.7], [-4.57, 13.02, 44.95], [2.68, 6.3, 45.02], [-5.72, 15.32, 45.12], [-3.35, 10.76, 44.9], [-4.63, 16.4, 42.94], [-2.23, 14.16, 42.94], [-5.81, 11.97, 42.94], [-3.45, 14.09, 42.94], [-4.63, 13.03, 40.89], [2.58, 6.28, 40.89], [-5.81, 15.35, 40.89], [-3.45, 10.71, 40.89], [-4.63, 16.4, 38.84], [-2.23, 14.16, 38.84], [-5.81, 11.97, 38.85], [-3.45, 14.09, 38.84], [-4.63, 13.03, 36.8], [2.58, 6.28, 36.8], [-5.81, 15.35, 36.8], [-3.45, 10.71, 36.8], [-4.61, 16.39, 34.78], [-2.19, 14.15, 34.63], [-5.76, 12.01, 34.68], [-3.42, 14.14, 34.65], [-4.66, 13.15, 32.68], [2.66, 6.46, 32.56], [-5.75, 15.55, 32.37], [-3.43, 10.9, 32.68], [0.73, 4.67, 30.94], [-6.47, 11.8, 30.99], [-5.47, 11.84, 30.24], [-3.57, 14.49, 30.47], [0.97, 8.51, 48.83], [-1.55, 10.64, 48.95], [-0.36, 10.49, 49.19], [2.08, 6.33, 48.66], [0.48, 11.86, 47.09], [2.97, 9.68, 46.99], [-0.65, 7.44, 47.29], [1.78, 9.66, 46.7], [0.24, 8.52, 44.95], [-2.13, 10.8, 45.02], [-0.91, 10.82, 45.12], [1.46, 6.26, 44.9], [0.18, 11.9, 42.94], [2.58, 9.66, 42.94], [-1.0, 7.47, 42.94], [1.35, 9.59, 42.94], [0.18, 8.53, 40.89], [-2.23, 10.78, 40.89], [-1.0, 10.85, 40.89], [1.35, 6.21, 40.89], [0.18, 11.9, 38.84], [2.58, 9.66, 38.84], [-1.0, 7.47, 38.85], [1.35, 9.59, 38.84], [0.18, 8.53, 36.8], [-2.23, 10.78, 36.8], [-1.0, 10.85, 36.8], [1.35, 6.21, 36.8], [0.22, 11.89, 34.74], [2.51, 9.58, 34.7], [-1.07, 7.39, 34.8], [1.29, 9.55, 34.6], [-0.05, 8.44, 32.76], [-2.2, 10.88, 32.65], [-0.98, 10.84, 32.58], [1.45, 6.33, 32.73], [-4.16, 9.53, 30.68], [-1.7, 7.07, 30.71], [-0.73, 6.55, 30.15], [1.31, 9.42, 30.7], [-8.65, 10.76, 48.83], [-1.55, 3.89, 48.95], [-0.36, 3.74, 49.19], [-7.54, 8.58, 48.66], [0.48, 5.11, 47.09], [-6.65, 11.93, 46.99], [-0.65, 0.69, 47.29], [-7.84, 11.91, 46.7], [0.24, 1.77, 44.95], [-2.13, 4.05, 45.02], [-0.91, 4.08, 45.12], [-8.16, 8.51, 44.9], [0.18, 5.16, 42.94], [-7.04, 11.91, 42.94], [3.81, 9.72, 42.94], [1.35, 2.84, 42.94], [0.18, 1.78, 40.89], [-2.23, 4.03, 40.89], [-1.0, 4.1, 40.89], [-8.26, 8.46, 40.89], [0.18, 5.16, 38.84], [-7.04, 11.91, 38.84], [3.81, 9.72, 38.85], [1.35, 2.84, 38.84], [0.18, 1.78, 36.8], [-2.23, 4.03, 36.8], [-1.0, 4.1, 36.8], [-8.26, 8.46, 36.8], [0.21, 5.17, 34.82], [-6.98, 11.96, 34.79], [3.73, 9.62, 34.81], [1.42, 2.91, 34.91], [0.25, 1.74, 33.01], [-2.11, 3.97, 32.57], [-0.89, 4.01, 32.7], [-8.07, 8.54, 32.76], [0.23, 11.85, 30.59], [2.5, 9.69, 30.83], [3.69, 9.99, 30.88], [-7.4, 11.82, 31.77], [-3.84, 6.26, 48.83], [-6.36, 8.39, 48.95], [-5.17, 8.24, 49.19], [-2.73, 4.08, 48.66], [-4.33, 9.61, 47.09], [-1.84, 7.43, 46.99], [-5.46, 5.19, 47.29], [-3.03, 7.41, 46.7], [-4.57, 6.27, 44.95], [-6.94, 8.55, 45.02], [-5.72, 8.57, 45.12], [-3.35, 4.01, 44.9], [-4.63, 9.65, 42.94], [-2.23, 7.41, 42.94], [-1.0, 14.22, 42.94], [-3.45, 7.34, 42.94], [-4.63, 6.28, 40.89], [-7.04, 8.53, 40.89], [-5.81, 8.6, 40.89], [-3.45, 3.96, 40.89], [-4.63, 9.65, 38.84], [-2.23, 7.41, 38.84], [-1.0, 14.22, 38.85], [-3.45, 7.34, 38.84], [-4.63, 6.28, 36.8], [-7.04, 8.53, 36.8], [-5.81, 8.6, 36.8], [-3.45, 3.96, 36.8], [-4.64, 9.69, 34.75], [-2.3, 7.37, 34.76], [-0.97, 14.17, 34.6], [-3.52, 7.37, 34.7], [-4.52, 6.23, 32.63], [-6.86, 8.55, 32.59], [-5.65, 8.55, 32.41], [-3.33, 3.94, 32.47], [-4.39, 16.88, 30.6], [-2.37, 14.24, 30.53], [-1.17, 14.0, 30.54], [-2.63, 7.6, 31.28]], "relaxed_positions_A": [[-3.61, 16.29, 6.81], [-3.61, 12.65, 7.28], [-1.2, 14.55, 7.92], [-3.61, 9.95, 8.34], [-6.01, 8.47, 8.98], [-1.2, 11.89, 9.86], [-3.6, 15.11, 10.22], [-3.61, 9.68, 11.3], [-6.01, 8.06, 11.96], [-3.61, 12.56, 12.01], [-1.2, 14.17, 12.71], [-1.2, 10.6, 13.74], [-3.61, 16.39, 14.03], [-3.61, 12.82, 15.06], [-1.2, 14.43, 15.76], [-3.61, 9.93, 15.8], [-6.01, 8.32, 16.51], [-1.2, 11.89, 17.53], [-3.61, 15.1, 17.82], [-3.61, 9.67, 18.85], [-6.01, 8.06, 19.55], [-3.61, 12.56, 19.6], [-1.2, 14.17, 20.3], [-1.2, 10.6, 21.33], [-3.61, 16.39, 21.62], [-3.61, 12.82, 22.64], [-1.2, 14.43, 23.35], [-3.64, 9.92, 23.37], [-6.0, 8.31, 24.25], [-1.26, 11.97, 25.19], [-3.72, 15.02, 25.43], [-3.4, 9.58, 26.54], [-5.95, 8.23, 27.38], [-3.65, 12.51, 26.96], [-1.28, 14.27, 28.09], [0.93, 7.75, 28.95], [1.2, 7.29, 6.81], [1.2, 3.65, 7.28], [-6.01, 14.55, 7.92], [-8.42, 9.95, 8.34], [3.61, 8.47, 8.98], [-6.01, 11.89, 9.86], [1.21, 6.11, 10.22], [-8.42, 9.68, 11.3], [3.61, 8.06, 11.96], [1.2, 3.56, 12.01], [-6.01, 14.17, 12.71], [-6.01, 10.6, 13.74], [1.2, 7.39, 14.03], [1.2, 3.82, 15.06], [-6.01, 14.43, 15.76], [-8.42, 9.93, 15.8], [3.61, 8.32, 16.51], [-6.01, 11.89, 17.53], [1.2, 6.11, 17.82], [-8.42, 9.67, 18.85], [3.61, 8.06, 19.55], [1.2, 3.56, 19.6], [-6.01, 14.17, 20.3], [-6.01, 10.6, 21.33], [1.2, 7.39, 21.62], [1.2, 3.82, 22.64], [-6.01, 14.43, 23.35], [-8.42, 9.95, 23.51], [3.56, 8.32, 24.15], [-5.9, 11.86, 24.98], [1.27, 6.02, 25.69], [-8.49, 9.52, 26.54], [3.52, 8.0, 27.35], [1.02, 3.64, 27.69], [-5.35, 14.15, 28.57], [-6.14, 11.05, 28.25], [-3.61, 7.29, 6.81], [-3.61, 3.65, 7.28], [-1.2, 5.55, 7.92], [1.2, 9.95, 8.34], [-1.2, 8.47, 8.98], [-1.2, 2.9, 9.86], [-3.6, 6.11, 10.22], [1.2, 9.68, 11.3], [-1.2, 8.06, 11.96], [-3.61, 3.56, 12.01], [-1.2, 5.18, 12.71], [-1.2, 1.61, 13.74], [-3.61, 7.39, 14.03], [-3.61, 3.82, 15.06], [-1.2, 5.44, 15.76], [1.2, 9.93, 15.8], [-1.2, 8.32, 16.51], [-1.2, 2.89, 17.53], [-3.61, 6.11, 17.82], [1.2, 9.67, 18.85], [-1.2, 8.06, 19.55], [-3.61, 3.56, 19.6], [-1.2, 5.18, 20.3], [-1.2, 1.61, 21.33], [-3.61, 7.39, 21.62], [-3.61, 3.82, 22.64], [-1.2, 5.44, 23.35], [1.24, 9.96, 23.32], [-1.17, 8.32, 23.97], [-1.18, 3.05, 25.18], [-3.55, 6.09, 25.46], [1.1, 9.76, 26.29], [-1.07, 7.94, 26.82], [-3.6, 3.55, 27.35], [-1.55, 5.47, 28.2], [-1.28, 1.87, 28.63], [-3.86, 12.95, 48.74], [3.23, 6.08, 48.86], [-5.19, 14.93, 49.1], [-2.76, 10.77, 48.57], [-4.35, 16.3, 47.0], [-1.86, 14.12, 46.89], [-5.48, 11.88, 47.2], [-3.05, 14.09, 46.61], [-4.59, 12.96, 44.86], [2.65, 6.23, 44.93], [-5.74, 15.26, 45.03], [-3.37, 10.7, 44.81], [-4.65, 16.34, 42.85], [-2.25, 14.09, 42.85], [-5.83, 11.91, 42.85], [-3.48, 14.02, 42.85], [-4.65, 12.97, 40.8], [2.56, 6.22, 40.8], [-5.83, 15.29, 40.8], [-3.48, 10.65, 40.8], [-4.65, 16.34, 38.75], [-2.25, 14.09, 38.75], [-5.83, 11.91, 38.75], [-3.48, 14.02, 38.75], [-4.65, 12.97, 36.7], [2.56, 6.22, 36.7], [-5.83, 15.29, 36.7], [-3.48, 10.65, 36.7], [-4.64, 16.32, 34.65], [-2.21, 14.09, 34.59], [-5.77, 11.99, 34.61], [-3.44, 14.07, 34.61], [-4.63, 13.09, 32.53], [2.68, 6.42, 32.55], [-5.73, 15.53, 32.33], [-3.44, 10.81, 32.65], [0.8, 4.6, 30.88], [-6.49, 11.66, 31.06], [-5.47, 11.68, 30.35], [-3.66, 14.47, 30.36], [0.95, 8.45, 48.74], [-1.58, 10.58, 48.86], [-0.39, 10.43, 49.1], [2.05, 6.27, 48.57], [0.46, 11.8, 47.0], [2.95, 9.62, 46.89], [-0.68, 7.38, 47.2], [1.76, 9.6, 46.61], [0.22, 8.46, 44.86], [-2.15, 10.73, 44.93], [-0.93, 10.76, 45.03], [1.43, 6.2, 44.81], [0.16, 11.84, 42.85], [2.56, 9.6, 42.85], [-1.02, 7.41, 42.85], [1.33, 9.53, 42.85], [0.16, 8.47, 40.8], [-2.25, 10.72, 40.8], [-1.02, 10.79, 40.8], [1.33, 6.15, 40.8], [0.16, 11.84, 38.75], [2.56, 9.6, 38.75], [-1.02, 7.41, 38.75], [1.33, 9.53, 38.75], [0.16, 8.47, 36.7], [-2.25, 10.72, 36.7], [-1.02, 10.79, 36.7], [1.33, 6.15, 36.7], [0.2, 11.83, 34.61], [2.48, 9.52, 34.67], [-1.1, 7.33, 34.76], [1.26, 9.48, 34.56], [-0.07, 8.35, 32.65], [-2.21, 10.79, 32.6], [-0.99, 10.75, 32.54], [1.48, 6.28, 32.76], [-4.12, 9.4, 30.53], [-1.7, 6.99, 30.79], [-0.7, 6.51, 30.25], [1.32, 9.37, 30.69], [-8.67, 10.7, 48.74], [-1.58, 3.83, 48.86], [-0.39, 3.68, 49.1], [-7.56, 8.52, 48.57], [0.46, 5.05, 47.0], [-6.67, 11.87, 46.89], [-0.68, 0.63, 47.2], [-7.86, 11.84, 46.61], [0.22, 1.71, 44.86], [-2.15, 3.99, 44.93], [-0.93, 4.01, 45.03], [-8.18, 8.45, 44.81], [0.16, 5.09, 42.85], [-7.06, 11.85, 42.85], [3.79, 9.66, 42.85], [1.33, 2.78, 42.85], [0.16, 1.72, 40.8], [-2.25, 3.97, 40.8], [-1.02, 4.04, 40.8], [-8.29, 8.4, 40.8], [0.16, 5.09, 38.75], [-7.06, 11.85, 38.75], [3.79, 9.66, 38.75], [1.33, 2.78, 38.75], [0.16, 1.72, 36.7], [-2.25, 3.97, 36.7], [-1.02, 4.04, 36.7], [-8.29, 8.4, 36.7], [0.19, 5.12, 34.71], [-6.99, 11.93, 34.74], [3.7, 9.56, 34.79], [1.42, 2.87, 34.88], [0.22, 1.69, 32.95], [-2.15, 3.91, 32.53], [-0.93, 3.97, 32.64], [-8.07, 8.5, 32.76], [0.15, 11.77, 30.45], [2.52, 9.64, 30.84], [3.7, 9.95, 30.9], [-7.44, 11.74, 31.82], [-3.86, 6.2, 48.74], [-6.39, 8.33, 48.86], [-5.19, 8.18, 49.1], [-2.76, 4.02, 48.57], [-4.35, 9.55, 47.0], [-1.86, 7.37, 46.89], [-5.48, 5.13, 47.2], [-3.05, 7.35, 46.61], [-4.59, 6.21, 44.86], [-6.96, 8.48, 44.93], [-5.74, 8.51, 45.03], [-3.37, 3.95, 44.81], [-4.65, 9.59, 42.85], [-2.25, 7.35, 42.85], [-1.02, 14.16, 42.85], [-3.48, 7.28, 42.85], [-4.65, 6.22, 40.8], [-7.06, 8.47, 40.8], [-5.83, 8.54, 40.8], [-3.48, 3.9, 40.8], [-4.65, 9.59, 38.75], [-2.25, 7.35, 38.75], [-1.02, 14.16, 38.75], [-3.48, 7.28, 38.75], [-4.65, 6.22, 36.7], [-7.06, 8.47, 36.7], [-5.83, 8.54, 36.7], [-3.48, 3.9, 36.7], [-4.69, 9.63, 34.61], [-2.33, 7.32, 34.71], [-0.98, 14.11, 34.58], [-3.56, 7.31, 34.65], [-4.57, 6.15, 32.53], [-6.86, 8.5, 32.55], [-5.65, 8.49, 32.35], [-3.37, 3.85, 32.43], [-4.32, 16.91, 30.47], [-2.47, 14.19, 30.52], [-1.27, 13.92, 30.62], [-2.63, 7.51, 31.38]], "largest_force_eV_per_A": 0.076}, "notes_on_the_results": {"warnings": ["Ca₂Si's bare levels, and so the dipole, are those of its partly filled plane, and may be far from a real surface's. So may the line-up, where the crystals hardly bond.", "The joined cell has rearranged, moving an atom of Ca in Ca₂Si by 3.6 Å and an atom of N in SrCN₂ by 1.5 Å, and another search could end elsewhere.", "Alone, the slab of SrCN₂ has rearranged, moving an atom of N by 2.4 Å. Its bare levels are that slab's, and the work is measured against it."]}, "run_times": ["structure search with the learned potential PET-MAD and D3 (268 atoms): 1,003 s on 16 vCPUs (AMD EPYC).", "r²SCAN+rVV10 potentials and edges of a bulk crystal in our DFT code, 2 runs (4 to 12 atoms): 7 to 8 s each on 16 vCPUs (AMD EPYC).", "HSE06 band edges of a bulk crystal in our DFT code, 2 runs (4 to 12 atoms): 6 to 19 s each on 16 vCPUs (AMD EPYC, Intel Xeon).", "r²SCAN+rVV10 relaxation of a slab in our DFT code, 3 runs (108 to 268 atoms): 121 to 2,802 s each on 16 vCPUs (AMD EPYC, Intel Xeon).", "r²SCAN+rVV10 single point of a slab in our DFT code, 3 runs (108 to 268 atoms): 82 to 426 s each on 16 vCPUs (Intel Xeon)."]}